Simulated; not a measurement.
{"formula": "Sc4MoSi3", "space_group": "I4/mcm", "property": "Bader charges", "method": {"name": "r²SCAN, with Bader's analysis of the density", "program": "our DFT code", "known_error": "In our tests on over 100 crystals, our DFT code's and VASP's mean charges of an element differed by 0.01 e in the median, and by about 0.3 e at most, in perchlorates, where our DFT code's match a calculation with all the electrons."}, "notes": ["A Bader charge is not an oxidation state: in a salt it's usually smaller, and in an alloy it also counts how the atoms share the space.", "Our own script averages the atoms' charges, and gives any maximum of the density on a bond between two like atoms of a non-metal or metalloid to those atoms.", "Electrons between the atoms, as in an electride, count as an atom's unless the density has a maximum there."], "structure": {"cell": {"a": 10.407, "c": 5.254}, "sites": [["Sc", "16k", 0.0814, 0.2207, 0], ["Mo", "4b", 0, 0.5, 0.25], ["Si", "4a", 0, 0, 0.25], ["Si", "8h", 0.1525, 0.6525, 0]], "relaxed_in": "r²SCAN", "starting_structure": "a guess, made by putting other elements into another crystal's structure, and relaxing or resizing it with learned potentials"}, "values": {"mean_charges_e": {"Sc": 1.44, "Mo": -0.23, "Si": -1.84}, "mean_basin_volumes_Å3": {"Sc": 11.6, "Mo": 19.5, "Si": 25.5}}, "ground_state": {"method": "r²SCAN", "program": "our DFT code", "energy_above_hull_meV_per_atom": 15, "magnetic_order": "none"}, "run_times": {"this_property": ["Our DFT code, r²SCAN single point with Bader charges (16 atoms, 320 k-points): 39 s on 4 vCPUs (AMD EPYC)."]}}